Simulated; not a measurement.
{"formula": "Sc13Ni6In", "space_group": "R-3m", "property": "orbital make-up of the electronic states", "method": {"name": "r²SCAN, with Löwdin's projections of the states", "program": "our DFT code", "known_error": "In our tests on 61 crystals, our DFT code and VASP agreed within 0.05 eV on a centre and 1 point on a share nine times in ten, but another choice of orbitals often changes a share by 10 to 60% of itself, and typically moves a centre by 0.1 eV, or by 0.3 for an early metal's d and 0.7 for a metal's p."}, "notes": ["Our DFT code projects the states on free atoms' orbitals, made orthogonal by Löwdin's method, and our own script averages over energy, so counts and shares are approximate.", "A shell's centre is the mean energy of the middle 80% of its filled states, over all its element's atoms, and its marks are the means around their 10% and 90% points. Its count includes its share of the bonds, so a formally empty shell has one too.", "Energies are from the Fermi level, and states are counted down to −12 eV, or −17 for Sc 3d, In 5s and In 5p. A shell may have gaps between its marks, so its centre is a mean and needn't be a level. Weight in a distant band can pull a mark far out, and the centre too.", "Densities of states are of both spins, and are converged to about 5%, except beside narrow peaks and in dips. Those at the Fermi level are averaged over about 0.1 eV, so beside a steep edge they take in its tail.", "The rest of the states lies in shells that aren't named, such as most elements' outer s, or in no orbital, as between the atoms. Most metals' empty p shells aren't projected on, so their neighbours' counts and shares take in part of that weight.", "The d shell of Sc is wide enough to take in part of the neighbours' states, so its weight in the filled states and at the Fermi level can be too high.", "These states are calculated without spin–orbit coupling, which would split In 5p."], "structure": {"cell": {"a": 8.703, "c": 17.566}, "sites": [["Sc", "3a", 0, 0, 0], ["Sc", "18h", 0.126, 0.874, 0.2066], ["Sc", "18h", 0.1276, 0.8724, 0.6416], ["Ni", "18h", 0.1251, 0.8749, 0.8978], ["In", "3b", 0, 0, 0.5]], "relaxed_in": "r²SCAN", "starting_structure": "a guess, made by putting other elements into another crystal's structure, and relaxing or resizing it with learned potentials"}, "values": {"filled_shells": {"Sc 3d": {"electrons_per_atom": 1.9, "centre_eV": -1.46, "lower_mark_eV": -3.2, "upper_mark_eV": -0.2}, "Ni 3d": {"electrons_per_atom": 8.9, "centre_eV": -2.17, "lower_mark_eV": -2.9, "upper_mark_eV": -1.3}, "In 5s": {"electrons_per_atom": 1.3, "centre_eV": -5.97, "lower_mark_eV": -6.7, "upper_mark_eV": -3.4}, "In 5p": {"electrons_per_atom": 3.1, "centre_eV": -1.91, "lower_mark_eV": -3.7, "upper_mark_eV": -0.5}}, "states_at_the_fermi_level_per_eV_per_atom": 0.93, "mean_states_per_eV_per_atom_in_ranges_from_the_fermi_level": {"−1.5 to 0 eV": 0.88, "−0.3 to 0 eV": 0.86, "0 to 0.3 eV": 1.01, "0 to 1.5 eV": 1.13}, "shares_at_the_fermi_level_percent": {"Sc 3d": 65, "Ni 3d": 10, "In 5p": 3, "the rest": 22}, "states_at_the_fermi_level_per_eV_per_atom_of_its_element": {"Sc 3d": 0.93, "Ni 3d": 0.31, "In 5s": 0.024, "In 5p": 0.54}}, "ground_state": {"method": "r²SCAN", "program": "our DFT code", "energy_above_hull_meV_per_atom": 0, "magnetic_order": "none"}, "notes_on_the_results": {"notes": ["Within 1.5 eV of the Fermi level the density of states, per eV and atom and averaged over about 0.1 eV, is highest (1.91) at +1.10 eV. Within 1.5 eV of the Fermi level it is lowest (0.33) at +0.60 eV."]}, "run_times": {"this_property": ["Our DFT code, r²SCAN single point with density of states (20 atoms, 5×5×5 k-mesh, 10×10×10 k-mesh for the density of states): 69 s on 16 vCPUs (AMD EPYC)."]}}